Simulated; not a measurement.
{"material": "F-43m GaAs(110) on Pm-3m SrTiO₃(110)", "family": "junctions of semiconductors and insulators", "design": {"substrate": "SrTiO3", "film": "GaAs", "fit": 1}, "method": "One abrupt interface between two stoichiometric slabs in vacuum, at 0 K, with the film strained to the substrate. Indices are on the axes of each space group's standard setting. Each crystal was relaxed beforehand in r²SCAN+rVV10 in VASP. The learned potential PET-MAD ranked its faces and endings, and with D3 chose the arrangement, and but for magnetic metals and some other magnets set the film's thinning and inner displacements and each slab's far face, which DFT holds as they are. r²SCAN+rVV10 in our DFT code (PAW, 480 eV, dipole correction) relaxed up to 6 Å on each side of the interface, and the same atoms of each slab alone, for up to three pairs of endings. The values are those of the pair with the highest work of separation less the cost of its two cuts, which is the potential's less what the bare slabs gain in DFT. Band edges are those of the unstrained bulk crystals in HSE06, plus any spin–orbit shift from r²SCAN in VASP, lined up by the atoms' potentials in each slab's middle, and followed to the interface along any field there.", "check_against_measurements": {"summary": "The valence offsets were compared with published measurements on 103 pairs, whatever face was measured, and the conduction offsets on 40, many of them derived from measured gaps. They were 0.91 and 0.93 eV off (root mean square). Half of the valence offsets were within 0.38 eV, but 19 missed by over 1 eV, and the worst by 3.9 eV. Sorted afterwards, those with a face that is said to be made neutral by a partly filled plane, or with a warning of a field, did no better than predicting no change, and those with a gap of over 6 eV were about 1.2 eV off. The work and the dipole are unchecked. About a fifth of the library was added after this comparison: most of its magnets, ordered alloys and semimetals, every crystal of over 24 atoms, and those with Pr, Nd or a noble gas.", "properties": {"valence offset": {"bar": "missed, with a mean error in a change of 0.92 eV, against a bar of 0.35 and 1.76 for predicting no change", "least_change_taken_as_resolved": "0.95 eV"}, "conduction offset": {"bar": "missed, with a mean error in a change of 0.70 eV, against a bar of 0.35 and 1.42 for predicting no change", "least_change_taken_as_resolved": "0.95 eV"}}}, "known_limit": "Our DFT code often warns that a k-mesh, which is shifted off Γ, lacks the crystal's symmetry. For 107 bulk crystals with that warning, the HSE06 gaps were within 0.1 eV of VASP's. Its effect on the slabs is untested.", "warnings": ["Nothing tests how far the two crystals would react in time, or whether this interface could be grown. Other faces, endings or oxygen contents can give very different values."], "caution": "Some of these results are doubtful; see the notes after them.", "substrate": {"formula": "SrTiO3", "space_group": "Pm-3m", "lattice_lengths_A": [3.902, 3.902, 3.902], "face": "(110)", "cells_in_the_ending": 1, "outer_planes_before_relaxing": "O, SrTiO at 1.4 Å, O₂ at 2.8 Å (the cut goes through a plane of O₂, and leaves it partly filled, with O)", "on_the_relaxed_bare_face": "each element's outermost atom lies at a depth of 0.0 Å for O, 1.0 Å for Ti and 1.0 Å for Sr", "hse06_gap_eV": 3.34, "r2scan_rvv10_gap_without_spin_orbit_coupling_eV": 2.27, "spin_orbit_coupling_included": true, "bare_ionisation_energy_eV": 7.16, "bare_electron_affinity_eV": 3.83}, "film": {"formula": "GaAs", "space_group": "F-43m", "lattice_lengths_A": [5.65, 5.65, 5.65], "face": "(110)", "cells_in_the_ending": 1, "outer_planes_before_relaxing": "GaAs, GaAs at 2.0 Å", "on_the_relaxed_bare_face": "each element's outermost atom lies at a depth of 0.0 Å for As and 0.7 Å for Ga", "note": "The lattice lengths are the unstrained crystal's, and the bare levels the strained film's.", "hse06_gap_eV": 1.31, "r2scan_rvv10_gap_without_spin_orbit_coupling_eV": 1.02, "spin_orbit_coupling_included": true, "bare_ionisation_energy_eV": 5.12, "bare_electron_affinity_eV": 3.82}, "fit": "1 cell of GaAs(110) on 1 of SrTiO₃(110), with [1-10] along [001], in 21.5 Å² and 59 atoms; the film is strained by −2.3% and −2.3% in the plane and +1.5% along its normal", "values": {"valence_offset_eV": 3.16, "conduction_offset_eV": 1.13, "work_of_separation_J_per_m2": 1.17, "shortest_distance_across_A": 1.96, "interface_dipole_eV": 1.12, "alignment": "staggered (type II), with the lower conduction edge in SrTiO₃ and the higher valence edge in GaAs"}, "standard_errors": {"valence_offset_eV": 0.2, "conduction_offset_eV": 0.2, "interface_dipole_eV": 0.2}, "definitions": {"valence_offset_eV": "The film's valence edge less the substrate's.", "conduction_offset_eV": "The film's conduction edge less the substrate's.", "work_of_separation_J_per_m2": "The energy to part the interface into two relaxed slabs, with the film still strained.", "shortest_distance_across_A": "The shortest distance between an atom of the substrate and one of the film.", "interface_dipole_eV": "How far joining raises the film's levels against the substrate's, from where a common vacuum level puts them.", "standard_errors": "Rough allowances for tied endings, a field in a slab, charge in r²SCAN's bands or a semimetal's gap on the k-mesh. They aren't statistical, and leave out the method's own error."}, "search": ["the learned potential PET-MAD, with D3's dispersion, relaxed 32 placings, and has a work of separation of 1.23 J/m² for this one", "SrTiO₃ ends, before relaxing and in one cell of its face, in O, SrTiO at 1.4 Å, O₂ at 2.8 Å (the cut goes through a plane of O₂, and leaves it partly filled, with O)", "GaAs ends, before relaxing and in one cell of its face, in GaAs, GaAs at 2.0 Å"], "other_endings": [], "bonding": "shortest distance across 1.96 Å (Ga–O, the film's atom first); contacts within 1.17 times their covalent radii and 0.7 Å of both atoms' shortest: Ga–O 4.6 per nm² at 1.96 Å, As–Sr 4.6 per nm² at 3.13 Å", "structure": {"cell_A": [[3.902, 0.0, 0.0], [0.0, 5.518, 0.0], [0.0, 0.0, 56.0]], "symbols": "O Sr Ti O O O Sr Ti O O O Sr Ti O O O Sr Ti O O O Sr Ti O O O Sr Ti O O O Sr Ti O O Ga As Ga As Ga As Ga As Ga As Ga As Ga As Ga As Ga As Ga As Ga As Ga As", "substrate_atoms": 35, "positions_from_the_learned_potential_A": [[1.95, 4.44, 6.51], [0.0, 0.07, 7.6], [1.95, 3.03, 7.54], [0.0, 2.6, 7.42], [1.95, 1.2, 8.83], [1.95, 3.96, 9.09], [0.0, 2.79, 10.37], [1.95, 0.07, 10.32], [0.0, 5.5, 10.33], [1.95, 4.14, 11.71], [1.95, 1.38, 11.71], [0.0, 0.0, 13.09], [1.95, 2.76, 13.09], [0.0, 2.76, 13.09], [1.95, 1.38, 14.47], [1.95, 4.14, 14.47], [0.0, 2.76, 15.85], [1.95, 0.0, 15.85], [0.0, 0.0, 15.85], [1.95, 4.14, 17.23], [1.95, 1.38, 17.23], [0.0, 0.0, 18.61], [1.95, 2.76, 18.61], [0.0, 2.76, 18.61], [1.95, 1.43, 20.12], [1.95, 4.19, 19.94], [3.89, 2.79, 21.26], [1.94, 0.01, 21.39], [0.01, 5.49, 21.39], [1.96, 3.86, 22.55], [1.97, 0.97, 23.07], [3.89, 5.32, 24.25], [1.89, 2.73, 23.94], [0.02, 2.6, 23.89], [1.97, 3.95, 25.34], [0.05, 5.52, 48.8], [2.0, 4.32, 49.49], [2.01, 3.19, 47.29], [0.06, 1.77, 47.16], [0.06, 0.4, 45.15], [2.01, 4.5, 45.19], [2.0, 3.17, 43.14], [0.05, 1.76, 43.14], [0.05, 0.41, 41.12], [2.0, 4.52, 41.12], [2.0, 3.17, 39.09], [0.05, 1.76, 39.09], [0.05, 0.41, 37.06], [2.0, 4.52, 37.06], [2.0, 3.17, 35.04], [0.05, 1.76, 35.04], [0.05, 0.41, 33.01], [2.0, 4.52, 33.01], [2.0, 3.17, 30.97], [0.05, 1.76, 31.0], [0.05, 0.44, 28.95], [2.0, 4.54, 28.98], [2.0, 3.05, 27.05], [0.05, 1.61, 26.86]], "relaxed_positions_A": [[1.95, 4.44, 6.51], [0.0, 0.07, 7.6], [1.95, 3.03, 7.54], [0.0, 2.6, 7.42], [1.95, 1.2, 8.83], [1.95, 3.96, 9.09], [0.0, 2.79, 10.37], [1.95, 0.07, 10.32], [0.0, 5.5, 10.33], [1.95, 4.14, 11.71], [1.95, 1.38, 11.71], [0.0, 0.0, 13.09], [1.95, 2.76, 13.09], [0.0, 2.76, 13.09], [1.95, 1.38, 14.47], [1.95, 4.14, 14.47], [0.0, 2.76, 15.85], [1.95, 0.0, 15.85], [0.0, 0.0, 15.85], [1.95, 4.14, 17.23], [1.95, 1.38, 17.23], [0.0, 0.0, 18.61], [1.95, 2.76, 18.61], [0.0, 2.76, 18.61], [1.95, 1.43, 20.09], [1.95, 4.18, 19.92], [3.9, 2.78, 21.27], [1.95, 0.01, 21.39], [0.0, 5.49, 21.36], [1.95, 3.87, 22.53], [1.96, 0.98, 23.04], [3.9, 5.33, 24.26], [1.93, 2.75, 23.95], [0.01, 2.62, 23.86], [1.96, 3.99, 25.32], [0.04, 5.5, 48.79], [1.99, 4.3, 49.48], [2.0, 3.17, 47.29], [0.04, 1.74, 47.16], [0.04, 0.37, 45.14], [1.99, 4.47, 45.19], [1.99, 3.15, 43.14], [0.04, 1.74, 43.14], [0.04, 0.39, 41.11], [1.99, 4.5, 41.11], [1.99, 3.15, 39.09], [0.04, 1.74, 39.09], [0.04, 0.39, 37.06], [1.99, 4.5, 37.06], [1.99, 3.15, 35.03], [0.04, 1.74, 35.03], [0.04, 0.39, 33.01], [1.99, 4.5, 33.01], [1.99, 3.15, 30.97], [0.04, 1.73, 30.98], [0.04, 0.42, 28.93], [1.99, 4.51, 28.97], [1.99, 3.05, 27.04], [0.04, 1.61, 26.83]], "largest_force_eV_per_A": 0.024}, "notes_on_the_results": {"warnings": ["SrTiO₃'s bare levels, and so the dipole, are those of its partly filled plane, and may be far from a real surface's. So may the line-up, where the crystals hardly bond.", "In r²SCAN's narrower gaps the two crystals' bands overlap, so charge that passes between them may make the offsets too small."]}, "run_times": ["structure search with the learned potential PET-MAD and D3 (59 atoms): 135 s on 16 vCPUs (AMD EPYC).", "r²SCAN+rVV10 potentials and edges of a bulk crystal in our DFT code, 2 runs (2 to 5 atoms): 4 to 9 s each on 16 vCPUs (AMD EPYC, Intel Xeon).", "HSE06 band edges of a bulk crystal in our DFT code, 2 runs (2 to 5 atoms): 5 to 11 s each on 16 vCPUs (Intel Xeon).", "r²SCAN+rVV10 relaxation of a slab in our DFT code, 3 runs (24 to 59 atoms): 48 to 232 s each on 16 vCPUs (AMD EPYC, Intel Xeon).", "r²SCAN+rVV10 single point of a slab in our DFT code, 3 runs (24 to 59 atoms): 11 to 65 s each on 16 vCPUs (AMD EPYC, Intel Xeon)."]}